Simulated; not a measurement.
{"material": "Pm-3m Ni₃Ge(100) on I4/mmm Bi₂O₂Se(112)", "family": "metals on semiconductors and insulators", "design": {"substrate": "Bi2O2Se", "film": "Ni3Ge", "fit": 1}, "method": "One abrupt interface between two stoichiometric slabs in vacuum, at 0 K, with the film strained to the substrate. Indices are on the axes of each space group's standard setting. Each crystal was relaxed beforehand in r²SCAN+rVV10 in VASP. The learned potential PET-MAD ranked its faces and endings, and with D3 chose the arrangement, and but for magnetic metals and some other magnets set the film's thinning and inner displacements and each slab's far face, which DFT holds as they are. r²SCAN+rVV10 in our DFT code (PAW, 480 eV, dipole correction) relaxed up to 6 Å on each side of the interface, and the same atoms of each slab alone, for up to three pairs of endings. The values are those of the pair with the highest work of separation less the cost of its two cuts, which is the potential's less what the bare slabs gain in DFT. Band edges are those of the unstrained bulk crystals in HSE06, plus any spin–orbit shift, lined up by the atoms' potentials in each slab's middle, and followed to the interface along any field there. The spin–orbit shifts of Bi₂O₂Se are HSE06's own, on that build. They're how far the whole zone's edges move, against the mean potential, when the coupling is turned on.", "check_against_measurements": {"summary": "The barriers were compared with published measurements on 249 pairs, whatever face was measured and with a pair's two barriers related by its measured gap, and were 0.45 eV off for electrons and 0.53 for holes (root mean square), with the largest misses on wide gaps. Their differences between two substrates under one metal beat predicting none, though for electrons only narrowly without the gaps of over 5 eV, but those between two metals on one substrate didn't: they were 0.44 eV off against 0.38, though 70% of those measured at 0.2 eV or more had the right sign. The works were compared with those of 62 pairs, mostly from liquid drops on ceramics or glass and then raised by 28% (the median by which the solid metals' calculated surface energies exceed their liquids' measured surface tensions), and were 0.76 J/m² too high on average, most of all on nitrides, SiC and diamond, and their differences were worse than predicting none (1.04 against 0.54 J/m²). The dipole is unchecked. Where two metals' barriers were calculated to differ by 0.65 eV or more, the measured difference was typically a third of that, so a ranking of metals is the calculation's, and may not hold in real contacts. The 25 electron barriers that were calculated at 0.6 eV or less, with 1.5 eV or more for holes, were 0.5 eV too low on average. About a fifth of the library was added after this comparison: most of its magnets, ordered alloys and semimetals, every crystal of over 24 atoms, and those with Pr, Nd or a noble gas. Eleven electron barriers with those metals, seven of them Cr's, were then 0.77 eV off, or 0.43 without Cr on BN, which was 2.2 eV too low. Three more were stopped unfinished.", "properties": {"electron barrier": {"bar": "missed, with an error in a change of substrate of 0.63 eV, against a bar of 0.40 and 1.31 for predicting no change", "least_change_taken_as_resolved": "0.65 eV"}, "hole barrier": {"bar": "missed, with an error in a change of substrate of 0.80 eV, against a bar of 0.40 and 1.71 for predicting no change", "least_change_taken_as_resolved": "0.8 eV"}}, "failed": {"a barrier's change between two metals on one substrate": "an error of 0.44 eV, against a bar of 0.40 and 0.38 for predicting no change", "work of separation": "an error in a change of 1.04 J/m², against a bar of 0.45 and 0.54 for predicting no change"}}, "known_limit": "Against measurements of liquid metals on crystals with a gap, this method's works of separation did worse than predicting no change. They are those of ideal, clean faces, and can be many times the measured ones, above all on diamond, SiC and nitrides. Our DFT code often warns that a k-mesh, which is shifted off Γ, lacks the crystal's symmetry. For 107 bulk crystals with that warning, the HSE06 gaps were within 0.1 eV of VASP's. Its effect on the slabs is untested.", "warnings": ["Nothing tests how far the two crystals would react in time, or whether this interface could be grown. Other faces, endings or oxygen contents can give very different values."], "caution": "Some of these results are doubtful; see the notes after them.", "substrate": {"formula": "Bi2O2Se", "space_group": "I4/mmm", "lattice_lengths_A": [3.884, 3.884, 12.224], "face": "(112)", "cells_in_the_ending": 1, "outer_planes_before_relaxing": "Bi, O₂Se at 0.7 Å, Bi at 1.5 Å, Bi at 2.5 Å", "on_the_relaxed_bare_face": "each element's outermost atom lies at a depth of 0.0 Å for Bi, 0.3 Å for O and 0.4 Å for Se", "hse06_gap_eV": 0.86, "r2scan_rvv10_gap_without_spin_orbit_coupling_eV": 0.85, "spin_orbit_coupling_included": true, "bare_ionisation_energy_eV": 5.27, "bare_electron_affinity_eV": 4.41}, "film": {"formula": "Ni3Ge", "space_group": "Pm-3m", "lattice_lengths_A": [3.523, 3.523, 3.523], "face": "(100)", "cells_in_the_ending": 1, "outer_planes_before_relaxing": "Ni₂, NiGe at 1.8 Å", "on_the_relaxed_bare_face": "each element's outermost atom lies at a depth of 0.0 Å for Ni and 1.7 Å for Ge", "note": "The lattice lengths are the unstrained crystal's, and the bare levels the strained film's.", "bare_work_function_eV": 5.03}, "fit": "6 cells of Ni₃Ge(100) on 2 of Bi₂O₂Se(112), with [010] along [11-1], in 73.6 Å² and 186 atoms; the film is strained by +4.0% and −4.9% in the plane and +1.2% along its normal", "values": {"electron_barrier_eV": null, "hole_barrier_eV": null, "work_of_separation_J_per_m2": 2.15, "shortest_distance_across_A": 1.98, "interface_dipole_eV": null}, "standard_errors": {"electron_barrier_eV": null, "hole_barrier_eV": null, "interface_dipole_eV": null}, "definitions": {"electron_barrier_eV": "The substrate's conduction edge less the Fermi level.", "hole_barrier_eV": "The Fermi level less the substrate's valence edge.", "work_of_separation_J_per_m2": "The energy to part the interface into two relaxed slabs, with the film still strained.", "shortest_distance_across_A": "The shortest distance between an atom of the substrate and one of the film.", "interface_dipole_eV": "How far joining raises the film's levels against the substrate's, from where a common vacuum level puts them.", "standard_errors": "Rough allowances for tied endings, a field in a slab, charge in r²SCAN's bands or a semimetal's gap on the k-mesh. They aren't statistical, and leave out the method's own error."}, "search": ["the learned potential PET-MAD, with D3's dispersion, relaxed 32 placings of 2 pairs of endings, and has a work of separation of 2.11 J/m² for this one", "Bi₂O₂Se ends, before relaxing and in one cell of its face, in Bi, O₂Se at 0.7 Å, Bi at 1.5 Å, Bi at 2.5 Å", "Ni₃Ge ends, before relaxing and in one cell of its face, in Ni₂, NiGe at 1.8 Å"], "other_endings": null, "bonding": "shortest distance across 1.98 Å (Ni–O, the film's atom first); contacts within 1.17 times their covalent radii and 0.7 Å of both atoms' shortest: Ni–O 2.7 per nm² at 1.98 Å, Ni–Se 10.9 per nm² at 2.27–2.48 Å, Ni–Bi 9.5 per nm² at 2.45–2.94 Å", "structure": {"cell_A": [[0.0, 6.701, 0.0], [-10.987, 0.0, 0.0], [0.0, 0.0, 50.4]], "symbols": "Bi O O Se Bi Bi O O Se Bi Bi O O Se Bi Bi O O Se Bi Bi O O Se Bi Bi O O Se Bi Bi O O Se Bi Bi O O Se Bi Bi O O Se Bi Bi O O Se Bi Bi O O Se Bi Bi O O Se Bi Bi O O Se Bi Bi O O Se Bi Bi O O Se Bi Bi O O Se Bi Bi O O Se Bi Bi O O Se Bi Ni Ge Ni Ni Ni Ge Ni Ni Ni Ge Ni Ni Ni Ge Ni Ni Ni Ge Ni Ni Ni Ge Ni Ni Ni Ge Ni Ni Ni Ge Ni Ni Ni Ge Ni Ni Ni Ge Ni Ni Ni Ge Ni Ni Ni Ge Ni Ni Ni Ge Ni Ni Ni Ge Ni Ni Ni Ge Ni Ni Ni Ge Ni Ni Ni Ge Ni Ni Ni Ge Ni Ni Ni Ge Ni Ni Ni Ge Ni Ni Ni Ge Ni Ni Ni Ge Ni Ni Ni Ge Ni Ni Ni Ge Ni Ni", "substrate_atoms": 90, "positions_from_the_learned_potential_A": [[-2.75, 0.8, 7.55], [-1.44, 5.79, 7.89], [-4.06, 5.79, 7.89], [-0.01, 2.23, 7.91], [-2.75, 4.15, 8.53], [-0.0, 6.31, 9.48], [-4.1, 4.52, 10.3], [-1.4, 4.52, 10.29], [-2.75, 1.18, 10.28], [-10.99, 2.85, 10.98], [-2.75, 5.12, 12.08], [-1.37, 3.41, 12.81], [-4.12, 3.41, 12.81], [-0.0, 0.05, 12.81], [-2.75, 1.69, 13.55], [-0.0, 3.99, 14.58], [-4.12, 2.28, 15.32], [-1.37, 2.28, 15.32], [-2.75, 5.63, 15.32], [-0.0, 0.57, 16.05], [-2.75, 2.87, 17.09], [-1.37, 1.15, 17.82], [-4.12, 1.15, 17.82], [-0.0, 4.5, 17.82], [-2.75, 6.14, 18.56], [-0.0, 1.74, 19.59], [-4.12, 0.03, 20.33], [-1.37, 0.03, 20.33], [-2.75, 3.38, 20.33], [0.0, 5.01, 21.06], [-2.75, 0.61, 22.1], [-1.37, 5.6, 22.83], [-4.12, 5.6, 22.83], [0.0, 2.25, 22.83], [-2.74, 3.82, 23.81], [-0.06, 6.15, 24.52], [-4.21, 4.44, 25.43], [-1.29, 4.45, 25.43], [-2.75, 1.14, 25.27], [-10.92, 2.82, 26.06], [-2.74, 4.4, 28.04], [-1.31, 2.75, 28.2], [-4.19, 2.76, 28.2], [-6.17, 6.35, 28.95], [-2.76, 1.02, 28.31], [-8.24, 0.8, 7.55], [-6.93, 5.79, 7.89], [-9.55, 5.79, 7.89], [-5.5, 2.23, 7.91], [-8.24, 4.15, 8.53], [-5.5, 6.31, 9.48], [-9.59, 4.52, 10.3], [-6.89, 4.52, 10.29], [-8.24, 1.18, 10.28], [-5.49, 2.85, 10.98], [-8.24, 5.12, 12.08], [-6.87, 3.41, 12.81], [-9.61, 3.41, 12.81], [-5.49, 0.05, 12.81], [-8.24, 1.69, 13.55], [-5.49, 3.99, 14.58], [-9.61, 2.28, 15.32], [-6.87, 2.28, 15.32], [-8.24, 5.63, 15.32], [-5.49, 0.57, 16.05], [-8.24, 2.87, 17.09], [-6.87, 1.15, 17.82], [-9.61, 1.15, 17.82], [-5.49, 4.5, 17.82], [-8.24, 6.14, 18.56], [-5.49, 1.74, 19.59], [-9.61, 0.03, 20.33], [-6.87, 0.03, 20.33], [-8.24, 3.38, 20.33], [-5.49, 5.01, 21.06], [-8.24, 0.61, 22.1], [-6.87, 5.6, 22.83], [-9.61, 5.6, 22.83], [-5.49, 2.25, 22.83], [-8.24, 3.85, 23.45], [-5.43, 6.15, 24.52], [-9.61, 4.46, 25.21], [-6.88, 4.46, 25.22], [-8.24, 1.15, 25.31], [-5.56, 2.82, 26.07], [-8.24, 5.1, 26.91], [-6.85, 3.57, 27.68], [-9.64, 3.57, 27.68], [-10.32, 6.35, 28.95], [-8.25, 2.01, 28.43], [-10.07, 6.32, 42.85], [-0.91, 4.64, 42.84], [-10.07, 4.64, 41.11], [-0.92, 6.32, 41.09], [-10.08, 6.32, 39.32], [-0.92, 4.64, 39.31], [-10.07, 4.64, 37.55], [-0.92, 6.32, 37.55], [-10.07, 6.32, 35.76], [-0.92, 4.64, 35.76], [-10.07, 4.64, 34.0], [-0.91, 6.3, 33.98], [-10.07, 6.28, 32.2], [-0.9, 4.61, 32.14], [-10.1, 4.54, 30.37], [-1.02, 6.35, 30.47], [-6.41, 6.32, 42.85], [-8.24, 4.64, 42.84], [-6.41, 4.64, 41.11], [-8.24, 6.32, 41.09], [-6.42, 6.32, 39.32], [-8.24, 4.64, 39.31], [-6.41, 4.64, 37.55], [-8.24, 6.32, 37.55], [-6.41, 6.32, 35.76], [-8.24, 4.64, 35.76], [-6.42, 4.64, 34.0], [-8.24, 6.33, 34.02], [-6.42, 6.28, 32.2], [-8.24, 4.7, 32.25], [-6.38, 4.54, 30.36], [-8.24, 6.26, 30.39], [-2.75, 6.32, 42.85], [-4.58, 4.64, 42.84], [-2.75, 4.64, 41.11], [-4.58, 6.32, 41.09], [-2.75, 6.32, 39.32], [-4.58, 4.64, 39.31], [-2.75, 4.64, 37.55], [-4.58, 6.32, 37.55], [-2.75, 6.32, 35.76], [-4.58, 4.64, 35.76], [-2.75, 4.65, 34.05], [-4.59, 6.31, 33.98], [-2.75, 6.24, 32.28], [-4.6, 4.61, 32.14], [-2.75, 4.66, 30.5], [-4.48, 6.35, 30.47], [-10.07, 2.97, 42.85], [-0.91, 1.29, 42.84], [-10.07, 1.29, 41.11], [-0.92, 2.97, 41.09], [-10.08, 2.97, 39.32], [-0.92, 1.29, 39.31], [-10.07, 1.29, 37.55], [-0.92, 2.97, 37.55], [-10.07, 2.97, 35.76], [-0.92, 1.29, 35.76], [-10.08, 1.29, 33.97], [-0.93, 2.98, 34.02], [-10.17, 2.99, 32.21], [-0.89, 1.32, 32.22], [-10.08, 1.37, 30.47], [-0.98, 2.94, 30.24], [-6.41, 2.97, 42.85], [-8.24, 1.29, 42.84], [-6.41, 1.29, 41.11], [-8.24, 2.97, 41.09], [-6.42, 2.97, 39.32], [-8.24, 1.29, 39.31], [-6.41, 1.29, 37.55], [-8.24, 2.97, 37.55], [-6.41, 2.97, 35.76], [-8.24, 1.29, 35.76], [-6.41, 1.29, 33.97], [-8.24, 2.95, 33.95], [-6.32, 2.99, 32.21], [-8.24, 1.23, 32.21], [-6.41, 1.37, 30.47], [-8.24, 3.01, 30.73], [-2.75, 2.97, 42.85], [-4.58, 1.29, 42.84], [-2.75, 1.29, 41.11], [-4.58, 2.97, 41.09], [-2.75, 2.97, 39.32], [-4.58, 1.29, 39.31], [-2.75, 1.29, 37.55], [-4.58, 2.97, 37.55], [-2.75, 2.97, 35.76], [-4.58, 1.29, 35.76], [-2.75, 1.29, 33.97], [-4.57, 2.98, 34.02], [-2.75, 3.06, 32.27], [-4.61, 1.32, 32.22], [-2.75, 1.32, 30.75], [-4.51, 2.94, 30.24]], "relaxed_positions_A": [[-2.75, 0.8, 7.55], [-1.44, 5.79, 7.89], [-4.06, 5.79, 7.89], [-0.01, 2.23, 7.91], [-2.75, 4.15, 8.53], [-0.0, 6.31, 9.48], [-4.1, 4.52, 10.3], [-1.4, 4.52, 10.29], [-2.75, 1.18, 10.28], [-10.99, 2.85, 10.98], [-2.75, 5.12, 12.08], [-1.37, 3.41, 12.81], [-4.12, 3.41, 12.81], [0.0, 0.05, 12.81], [-2.75, 1.69, 13.55], [0.0, 3.99, 14.58], [-4.12, 2.28, 15.32], [-1.37, 2.28, 15.32], [-2.75, 5.63, 15.32], [0.0, 0.57, 16.05], [-2.75, 2.87, 17.09], [-1.37, 1.15, 17.82], [-4.12, 1.15, 17.82], [0.0, 4.5, 17.82], [-2.75, 6.14, 18.56], [0.0, 1.74, 19.59], [-4.12, 0.03, 20.33], [-1.37, 0.03, 20.33], [-2.75, 3.38, 20.33], [0.0, 5.01, 21.06], [-2.75, 0.61, 22.1], [-1.37, 5.6, 22.83], [-4.12, 5.6, 22.83], [0.0, 2.25, 22.83], [-2.75, 3.79, 23.87], [-0.09, 6.16, 24.51], [-4.23, 4.44, 25.43], [-1.27, 4.44, 25.43], [-2.75, 1.14, 25.24], [-10.86, 2.82, 26.04], [-2.75, 4.23, 28.11], [-1.3, 2.64, 28.36], [-4.2, 2.64, 28.36], [-6.19, 6.33, 29.06], [-2.75, 0.85, 28.47], [-8.24, 0.8, 7.55], [-6.93, 5.79, 7.89], [-9.55, 5.79, 7.89], [-5.5, 2.23, 7.91], [-8.24, 4.15, 8.53], [-5.5, 6.31, 9.48], [-9.59, 4.52, 10.3], [-6.89, 4.52, 10.29], [-8.24, 1.18, 10.28], [-5.49, 2.85, 10.98], [-8.24, 5.12, 12.08], [-6.87, 3.41, 12.81], [-9.61, 3.41, 12.81], [-5.49, 0.05, 12.81], [-8.24, 1.69, 13.55], [-5.49, 3.99, 14.58], [-9.61, 2.28, 15.32], [-6.87, 2.28, 15.32], [-8.24, 5.63, 15.32], [-5.49, 0.57, 16.05], [-8.24, 2.87, 17.09], [-6.87, 1.15, 17.82], [-9.61, 1.15, 17.82], [-5.49, 4.5, 17.82], [-8.24, 6.14, 18.56], [-5.49, 1.74, 19.59], [-9.61, 0.03, 20.33], [-6.87, 0.03, 20.33], [-8.24, 3.38, 20.33], [-5.49, 5.01, 21.06], [-8.24, 0.61, 22.1], [-6.87, 5.6, 22.83], [-9.61, 5.6, 22.83], [-5.49, 2.25, 22.83], [-8.24, 3.86, 23.45], [-5.4, 6.16, 24.51], [-9.6, 4.46, 25.2], [-6.89, 4.46, 25.21], [-8.24, 1.2, 25.25], [-5.62, 2.82, 26.04], [-8.24, 5.12, 26.91], [-6.84, 3.6, 27.66], [-9.65, 3.6, 27.66], [-10.29, 6.33, 29.06], [-8.24, 2.05, 28.5], [-10.07, 6.32, 42.95], [-0.91, 4.64, 42.93], [-10.07, 4.64, 41.21], [-0.92, 6.32, 41.19], [-10.08, 6.32, 39.42], [-0.92, 4.64, 39.4], [-10.07, 4.64, 37.65], [-0.92, 6.32, 37.65], [-10.07, 6.32, 35.86], [-0.92, 4.64, 35.86], [-10.07, 4.64, 34.09], [-0.91, 6.3, 34.06], [-10.08, 6.3, 32.29], [-0.9, 4.6, 32.2], [-10.12, 4.54, 30.49], [-1.03, 6.36, 30.54], [-6.41, 6.32, 42.95], [-8.24, 4.64, 42.93], [-6.41, 4.64, 41.21], [-8.24, 6.32, 41.19], [-6.42, 6.32, 39.42], [-8.24, 4.64, 39.4], [-6.41, 4.64, 37.65], [-8.24, 6.32, 37.65], [-6.41, 6.32, 35.86], [-8.24, 4.64, 35.86], [-6.42, 4.64, 34.09], [-8.24, 6.34, 34.09], [-6.41, 6.3, 32.29], [-8.24, 4.71, 32.34], [-6.37, 4.54, 30.49], [-8.24, 6.23, 30.46], [-2.75, 6.32, 42.95], [-4.58, 4.64, 42.93], [-2.75, 4.64, 41.21], [-4.58, 6.32, 41.19], [-2.75, 6.32, 39.42], [-4.58, 4.64, 39.4], [-2.75, 4.64, 37.65], [-4.58, 6.32, 37.65], [-2.75, 6.32, 35.86], [-4.58, 4.64, 35.86], [-2.75, 4.66, 34.16], [-4.59, 6.3, 34.06], [-2.75, 6.23, 32.37], [-4.6, 4.6, 32.2], [-2.75, 4.61, 30.57], [-4.47, 6.36, 30.54], [-10.07, 2.97, 42.95], [-0.91, 1.29, 42.93], [-10.07, 1.29, 41.21], [-0.92, 2.97, 41.19], [-10.08, 2.97, 39.42], [-0.92, 1.29, 39.4], [-10.07, 1.29, 37.65], [-0.92, 2.97, 37.65], [-10.07, 2.97, 35.86], [-0.92, 1.29, 35.86], [-10.08, 1.28, 34.07], [-0.92, 2.98, 34.11], [-10.16, 2.97, 32.33], [-0.89, 1.32, 32.31], [-10.05, 1.37, 30.55], [-0.97, 2.9, 30.3], [-6.41, 2.97, 42.95], [-8.24, 1.29, 42.93], [-6.41, 1.29, 41.21], [-8.24, 2.97, 41.19], [-6.42, 2.97, 39.42], [-8.24, 1.29, 39.4], [-6.41, 1.29, 37.65], [-8.24, 2.97, 37.65], [-6.41, 2.97, 35.86], [-8.24, 1.29, 35.86], [-6.41, 1.28, 34.07], [-8.24, 2.94, 34.03], [-6.32, 2.98, 32.33], [-8.24, 1.24, 32.25], [-6.43, 1.37, 30.55], [-8.24, 3.04, 30.8], [-2.75, 2.97, 42.95], [-4.58, 1.29, 42.93], [-2.75, 1.29, 41.21], [-4.58, 2.97, 41.19], [-2.75, 2.97, 39.42], [-4.58, 1.29, 39.4], [-2.75, 1.29, 37.65], [-4.58, 2.97, 37.65], [-2.75, 2.97, 35.86], [-4.58, 1.29, 35.86], [-2.75, 1.28, 34.07], [-4.57, 2.98, 34.11], [-2.75, 3.07, 32.41], [-4.61, 1.32, 32.31], [-2.75, 1.35, 30.87], [-4.53, 2.9, 30.3]], "largest_force_eV_per_A": 0.04}, "notes_on_the_results": {"warnings": ["The Fermi level has reached r²SCAN's own conduction band, whose carriers hold it back, so the barriers are less sure. The edges are read just behind the relaxed atoms.", "The joined cell has rearranged, moving an atom of Se in Bi₂O₂Se by 1.5 Å, and another search could end elsewhere.", "The crystals have begun to react or mix, and the values include that. These atoms have lost at least half of their shortest bonds to their own crystal, and are bonded to the other: 1 Bi of Bi₂O₂Se (from O to Ni).", "The comparison with measurements had no search of the whole zone, and took every spin–orbit shift from r²SCAN, so it doesn't test how the edges of Bi₂O₂Se are found here."], "why_null": "Values of electron_barrier_eV, hole_barrier_eV, interface_dipole_eV and other_endings that aren't known to be sound are left out."}, "run_times": ["structure search with the learned potential PET-MAD and D3 (186 atoms): 566 s on 16 vCPUs (AMD EPYC).", "r²SCAN+rVV10 potentials and edges of a bulk crystal in our DFT code (5 atoms): 5 s on 16 vCPUs (AMD EPYC).", "HSE06 band edges of a bulk crystal in our DFT code (5 atoms): 6 s on 16 vCPUs (AMD EPYC).", "r²SCAN+rVV10 relaxation of a slab in our DFT code, 5 runs (90 to 186 atoms): 136 to 1,317 s each on 16 vCPUs (AMD EPYC, Intel Xeon).", "r²SCAN+rVV10 single point of a slab in our DFT code, 2 runs (186 atoms): 553 to 572 s each on 60 vCPUs (AMD EPYC).", "r²SCAN+rVV10 single point of a slab in our DFT code, 3 runs (90 to 96 atoms): 111 to 225 s each on 16 vCPUs (AMD EPYC).", "HSE06 band edges of Bi₂O₂Se, at listed points and over the zone, in our DFT code (5 atoms): 14 s on 16 vCPUs (AMD EPYC).", "HSE06 band edges of Bi₂O₂Se over the zone, without and with spin–orbit coupling, each started from r²SCAN, in our DFT code (5 atoms): 34 s on 16 vCPUs (Intel Xeon)."]}